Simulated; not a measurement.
{"material": "P6/mmm LaCu₂(0001) on P2₁/m V₂O₅(001)", "family": "metals on semiconductors and insulators", "design": {"substrate": "V2O5", "film": "LaCu2", "fit": 1}, "method": "One abrupt interface between two stoichiometric slabs in vacuum, at 0 K, with the film strained to the substrate. Indices are on the axes of each space group's standard setting. Each crystal was relaxed beforehand in r²SCAN+rVV10 in VASP. The learned potential PET-MAD ranked its faces and endings, and with D3 chose the arrangement, and but for magnetic metals and some other magnets set the film's thinning and inner displacements and each slab's far face, which DFT holds as they are. r²SCAN+rVV10 in our DFT code (PAW, 480 eV, dipole correction) relaxed up to 6 Å on each side of the interface, and the same atoms of each slab alone, for up to three pairs of endings. The values are those of the pair with the highest work of separation less the cost of its two cuts, which is the potential's less what the bare slabs gain in DFT. Band edges are those of the unstrained bulk crystals in HSE06, plus any spin–orbit shift from r²SCAN in VASP, lined up by the atoms' potentials in each slab's middle, and followed to the interface along any field there.", "check_against_measurements": {"summary": "The barriers were compared with published measurements on 249 pairs, whatever face was measured and with a pair's two barriers related by its measured gap, and were 0.45 eV off for electrons and 0.53 for holes (root mean square), with the largest misses on wide gaps. Their differences between two substrates under one metal beat predicting none, though for electrons only narrowly without the gaps of over 5 eV, but those between two metals on one substrate didn't: they were 0.44 eV off against 0.38, though 70% of those measured at 0.2 eV or more had the right sign. The works were compared with those of 62 pairs, mostly from liquid drops on ceramics or glass and then raised by 28% (the median by which the solid metals' calculated surface energies exceed their liquids' measured surface tensions), and were 0.76 J/m² too high on average, most of all on nitrides, SiC and diamond, and their differences were worse than predicting none (1.04 against 0.54 J/m²). The dipole is unchecked. Where two metals' barriers were calculated to differ by 0.65 eV or more, the measured difference was typically a third of that, so a ranking of metals is the calculation's, and may not hold in real contacts. The 25 electron barriers that were calculated at 0.6 eV or less, with 1.5 eV or more for holes, were 0.5 eV too low on average. About a fifth of the library was added after this comparison: most of its magnets, ordered alloys and semimetals, every crystal of over 24 atoms, and those with Pr, Nd or a noble gas. Eleven electron barriers with those metals, seven of them Cr's, were then 0.77 eV off, or 0.43 without Cr on BN, which was 2.2 eV too low. Three more were stopped unfinished.", "properties": {"electron barrier": {"bar": "missed, with an error in a change of substrate of 0.63 eV, against a bar of 0.40 and 1.31 for predicting no change", "least_change_taken_as_resolved": "0.65 eV"}, "hole barrier": {"bar": "missed, with an error in a change of substrate of 0.80 eV, against a bar of 0.40 and 1.71 for predicting no change", "least_change_taken_as_resolved": "0.8 eV"}}, "failed": {"a barrier's change between two metals on one substrate": "an error of 0.44 eV, against a bar of 0.40 and 0.38 for predicting no change", "work of separation": "an error in a change of 1.04 J/m², against a bar of 0.45 and 0.54 for predicting no change"}}, "known_limit": "Against measurements of liquid metals on crystals with a gap, this method's works of separation did worse than predicting no change. They are those of ideal, clean faces, and can be many times the measured ones, above all on diamond, SiC and nitrides.", "warnings": ["Nothing tests how far the two crystals would react in time, or whether this interface could be grown. Other faces, endings or oxygen contents can give very different values."], "caution": "Some of these results are doubtful; see the notes after them.", "substrate": {"formula": "V2O5", "space_group": "P2_1/m", "lattice_lengths_A": [6.248, 3.549, 6.996], "face": "(001)", "cells_in_the_ending": 1, "outer_planes_before_relaxing": "O, VO at 1.5 Å, O₂ at 2.2 Å, V at 2.8 Å", "on_the_relaxed_bare_face": "each element's outermost atom lies at a depth of 0.0 Å for O and 1.5 Å for V", "hse06_gap_eV": 2.83, "r2scan_rvv10_gap_without_spin_orbit_coupling_eV": 1.75, "spin_orbit_coupling_included": false, "bare_ionisation_energy_eV": 9.77, "bare_electron_affinity_eV": 6.94}, "film": {"formula": "LaCu2", "space_group": "P6/mmm", "lattice_lengths_A": [4.283, 4.283, 3.848], "face": "(0001)", "cells_in_the_ending": 1, "outer_planes_before_relaxing": "La, Cu₂ at 1.9 Å", "on_the_relaxed_bare_face": "each element's outermost atom lies at a depth of 0.0 Å for La and 1.8 Å for Cu", "note": "The lattice lengths are the unstrained crystal's, and the bare levels the strained film's.", "bare_work_function_eV": 2.93}, "fit": "3 cells of LaCu₂(0001) on 2 of V₂O₅(001), with [01-10] along [010], in 44.4 Å² and 111 atoms; the film is strained by −2.8% and −4.3% in the plane and +5.7% along its normal", "values": {"electron_barrier_eV": 0.25, "hole_barrier_eV": 2.58, "work_of_separation_J_per_m2": 4.57, "shortest_distance_across_A": 2.31, "interface_dipole_eV": -4.25}, "standard_errors": {"electron_barrier_eV": 0.2, "hole_barrier_eV": 0.2, "interface_dipole_eV": 0.2}, "definitions": {"electron_barrier_eV": "The substrate's conduction edge less the Fermi level.", "hole_barrier_eV": "The Fermi level less the substrate's valence edge.", "work_of_separation_J_per_m2": "The energy to part the interface into two relaxed slabs, with the film still strained.", "shortest_distance_across_A": "The shortest distance between an atom of the substrate and one of the film.", "interface_dipole_eV": "How far joining raises the film's levels against the substrate's, from where a common vacuum level puts them.", "standard_errors": "Rough allowances for tied endings, a field in a slab, charge in r²SCAN's bands or a semimetal's gap on the k-mesh. They aren't statistical, and leave out the method's own error."}, "search": ["the learned potential PET-MAD, with D3's dispersion, relaxed 32 placings of 2 pairs of endings, and has a work of separation of 4.83 J/m² for this one", "V₂O₅ ends, before relaxing and in one cell of its face, in O, VO at 1.5 Å, O₂ at 2.2 Å, V at 2.8 Å", "LaCu₂ ends, before relaxing and in one cell of its face, in La, Cu₂ at 1.9 Å"], "other_endings": [], "bonding": "shortest distance across 2.31 Å (La–O, the film's atom first); contacts within 1.17 times their covalent radii and 0.7 Å of both atoms' shortest: La–O 36.1 per nm² at 2.31–2.99 Å", "structure": {"cell_A": [[-7.098, 0.0, 0.0], [-3.549, -6.248, 0.0], [0.0, 0.0, 44.8]], "symbols": "O O V O O V O O V O O V O O O O V O O V O O V O O V O O O O V O O V O O V O O V O O O O V O O V O O V O O V O O O O V O O V O O V O O V O O O O V O O V O O V O O V O O Cu Cu La Cu Cu La Cu Cu La Cu Cu La Cu Cu La Cu Cu La Cu Cu La Cu Cu La Cu Cu La", "substrate_atoms": 84, "positions_from_the_learned_potential_A": [[-4.43, -4.37, 6.68], [-4.44, -0.36, 8.06], [-4.43, -4.76, 8.18], [-6.21, -4.74, 8.79], [-4.44, -2.87, 8.92], [-4.44, -1.34, 9.48], [-6.21, -1.04, 9.94], [-4.44, -5.43, 10.42], [-6.21, -5.11, 10.87], [-6.21, -3.58, 11.4], [-4.44, -1.72, 11.57], [-6.21, -1.68, 12.17], [-6.21, -6.1, 12.3], [-4.44, -4.3, 13.67], [-6.21, -2.1, 13.68], [-4.44, -0.3, 15.05], [-4.44, -4.69, 15.19], [-6.21, -4.69, 15.79], [-4.44, -2.82, 15.95], [-4.44, -1.27, 16.48], [-6.21, -0.96, 16.95], [-4.44, -5.4, 17.39], [-6.21, -5.09, 17.87], [-6.21, -3.54, 18.4], [-4.44, -1.67, 18.55], [-6.21, -1.67, 19.15], [-6.21, -6.06, 19.29], [-4.44, -4.26, 20.67], [-6.21, -2.06, 20.68], [-4.35, -0.27, 22.17], [-4.42, -4.6, 22.18], [-6.21, -4.69, 22.9], [-4.38, -2.86, 22.96], [-4.38, -1.3, 23.47], [-6.23, -1.05, 23.92], [-4.47, -5.63, 24.43], [-6.18, -5.05, 24.79], [-5.95, -3.49, 25.4], [-4.38, -1.45, 25.58], [-6.21, -1.58, 25.81], [-5.93, -5.82, 26.68], [-5.81, -2.12, 27.7], [-7.98, -4.37, 6.68], [-0.89, -0.36, 8.06], [-7.98, -4.76, 8.18], [-9.76, -4.74, 8.79], [-7.99, -2.87, 8.92], [-0.89, -1.34, 9.48], [-2.66, -1.04, 9.94], [-7.99, -5.43, 10.42], [-9.76, -5.11, 10.87], [-2.66, -3.58, 11.4], [-7.99, -1.72, 11.57], [-2.66, -1.68, 12.17], [-9.76, -6.1, 12.3], [-7.99, -4.3, 13.67], [-2.66, -2.1, 13.68], [-0.89, -0.3, 15.05], [-7.99, -4.69, 15.19], [-9.76, -4.69, 15.79], [-7.99, -2.82, 15.95], [-0.89, -1.27, 16.48], [-2.66, -0.96, 16.95], [-7.99, -5.4, 17.39], [-9.76, -5.09, 17.87], [-2.66, -3.54, 18.4], [-7.99, -1.67, 18.55], [-2.66, -1.67, 19.15], [-9.76, -6.06, 19.29], [-7.99, -4.26, 20.67], [-2.66, -2.06, 20.68], [-0.96, -0.3, 21.89], [-8.0, -4.57, 22.19], [-9.74, -4.78, 22.83], [-8.01, -2.83, 22.95], [-0.91, -1.19, 23.26], [-2.6, -1.07, 24.07], [-7.95, -5.31, 24.79], [-9.78, -5.47, 24.78], [-2.9, -3.7, 25.46], [-7.98, -1.93, 25.9], [-2.65, -2.06, 25.75], [-10.0, -6.07, 26.67], [-2.99, -2.12, 27.61], [-3.19, -1.64, 38.12], [-9.12, -3.72, 38.12], [-4.38, -3.72, 36.23], [-3.2, -1.64, 34.2], [-9.13, -3.72, 34.21], [-4.4, -3.75, 32.2], [-3.2, -1.65, 30.42], [-9.15, -3.75, 30.2], [-4.51, -4.03, 27.45], [-10.29, -5.8, 38.12], [-5.57, -1.64, 38.12], [-7.93, -1.64, 36.23], [-10.3, -5.81, 34.2], [-5.58, -1.64, 34.21], [-7.93, -1.65, 32.27], [-10.29, -5.79, 30.24], [-5.58, -1.69, 30.33], [-0.86, -1.49, 28.29], [-6.74, -3.72, 38.12], [-5.57, -5.8, 38.12], [-7.93, -5.8, 36.23], [-6.75, -3.72, 34.2], [-5.58, -5.81, 34.21], [-7.95, -5.79, 32.15], [-6.8, -3.77, 30.18], [-5.58, -5.78, 30.23], [-4.35, -0.08, 27.8]], "relaxed_positions_A": [[-4.43, -4.37, 6.68], [-4.44, -0.36, 8.06], [-4.43, -4.76, 8.18], [-6.21, -4.74, 8.79], [-4.44, -2.87, 8.92], [-4.44, -1.34, 9.48], [-6.21, -1.04, 9.94], [-4.44, -5.43, 10.42], [-6.21, -5.11, 10.87], [-6.21, -3.58, 11.4], [-4.44, -1.72, 11.57], [-6.21, -1.68, 12.17], [-6.21, -6.1, 12.3], [-4.44, -4.3, 13.67], [-6.21, -2.1, 13.68], [-4.44, -0.3, 15.05], [-4.44, -4.69, 15.19], [-6.21, -4.69, 15.79], [-4.44, -2.82, 15.95], [-4.44, -1.27, 16.48], [-6.21, -0.96, 16.95], [-4.44, -5.4, 17.39], [-6.21, -5.09, 17.87], [-6.21, -3.54, 18.4], [-4.44, -1.67, 18.55], [-6.21, -1.67, 19.15], [-6.21, -6.06, 19.29], [-4.44, -4.26, 20.67], [-6.21, -2.06, 20.68], [-4.36, -0.25, 22.19], [-4.42, -4.58, 22.18], [-6.21, -4.68, 22.91], [-4.4, -2.83, 22.93], [-4.39, -1.29, 23.49], [-6.23, -1.03, 23.94], [-4.46, -5.62, 24.41], [-6.18, -5.07, 24.81], [-5.93, -3.49, 25.43], [-4.39, -1.41, 25.57], [-6.21, -1.57, 25.85], [-5.97, -5.88, 26.61], [-5.8, -2.12, 27.75], [-7.98, -4.37, 6.68], [-0.89, -0.36, 8.06], [-7.98, -4.76, 8.18], [-9.76, -4.74, 8.79], [-7.99, -2.87, 8.92], [-0.89, -1.34, 9.48], [-2.66, -1.04, 9.94], [-7.99, -5.43, 10.42], [-9.76, -5.11, 10.87], [-2.66, -3.58, 11.4], [-7.99, -1.72, 11.57], [-2.66, -1.68, 12.17], [-9.76, -6.1, 12.3], [-7.99, -4.3, 13.67], [-2.66, -2.1, 13.68], [-0.89, -0.3, 15.05], [-7.99, -4.69, 15.19], [-9.76, -4.69, 15.79], [-7.99, -2.82, 15.95], [-0.89, -1.27, 16.48], [-2.66, -0.96, 16.95], [-7.99, -5.4, 17.39], [-9.76, -5.09, 17.87], [-2.66, -3.54, 18.4], [-7.99, -1.67, 18.55], [-2.66, -1.67, 19.15], [-9.76, -6.06, 19.29], [-7.99, -4.26, 20.67], [-2.66, -2.06, 20.68], [-0.96, -0.29, 21.9], [-8.0, -4.55, 22.19], [-9.75, -4.76, 22.81], [-8.0, -2.81, 22.91], [-0.9, -1.18, 23.27], [-2.59, -1.07, 24.08], [-7.97, -5.25, 24.78], [-9.79, -5.42, 24.8], [-2.92, -3.68, 25.47], [-7.97, -1.94, 25.91], [-2.65, -2.02, 25.78], [-9.99, -6.04, 26.68], [-3.02, -2.12, 27.65], [-3.19, -1.7, 38.24], [-9.12, -3.78, 38.24], [-4.38, -3.78, 36.34], [-3.19, -1.7, 34.32], [-9.12, -3.78, 34.32], [-4.4, -3.78, 32.27], [-3.2, -1.72, 30.41], [-9.15, -3.82, 30.21], [-4.5, -4.04, 27.46], [-10.28, -5.86, 38.24], [-5.57, -1.7, 38.24], [-7.93, -1.7, 36.34], [-10.29, -5.87, 34.32], [-5.57, -1.7, 34.32], [-7.93, -1.72, 32.32], [-10.3, -5.85, 30.33], [-5.59, -1.75, 30.33], [-0.87, -1.53, 28.32], [-6.73, -3.78, 38.24], [-5.57, -5.86, 38.24], [-7.93, -5.86, 36.34], [-6.74, -3.78, 34.32], [-5.57, -5.87, 34.32], [-7.95, -5.87, 32.21], [-6.8, -3.84, 30.21], [-5.58, -5.82, 30.31], [-4.35, -0.07, 27.83]], "largest_force_eV_per_A": 0.054}, "notes_on_the_results": {"warnings": ["The Fermi level has reached r²SCAN's own conduction band, whose carriers hold it back, so the barriers are less sure. The edges are read just behind the relaxed atoms.", "The crystals have begun to react or mix, and the values include that. These atoms have lost at least half of their shortest bonds to their own crystal, and are bonded to the other: 1 O of V₂O₅ (from V to La)."]}, "run_times": ["structure search with the learned potential PET-MAD and D3 (111 atoms): 342 s on 16 vCPUs (AMD EPYC).", "r²SCAN+rVV10 potentials and edges of a bulk crystal in our DFT code (14 atoms): 6 s on 16 vCPUs (AMD EPYC).", "HSE06 band edges of a bulk crystal in our DFT code (14 atoms): 11 s on 16 vCPUs (AMD EPYC).", "r²SCAN+rVV10 relaxation of a slab in our DFT code, 2 runs (84 to 111 atoms): 74 to 521 s each on 16 vCPUs (AMD EPYC).", "r²SCAN+rVV10 single point of a slab in our DFT code, 2 runs (84 to 111 atoms): 84 to 749 s each on 16 vCPUs (AMD EPYC, Intel Xeon).", "r²SCAN+rVV10 relaxation of a slab in our DFT code (27 atoms): 386 s on 16 vCPUs (Intel Xeon).", "r²SCAN+rVV10 single point of a slab in our DFT code (27 atoms): 122 s on 16 vCPUs (AMD EPYC)."]}